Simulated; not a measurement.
{"material": "I4/mmm Rb₂HgO₂(001) on P-4m2 AlGaAs₂(001) [zincblende (100)]", "family": "junctions of semiconductors and insulators", "design": {"substrate": "AlGaAs2", "film": "Rb2HgO2", "fit": 1}, "method": "One abrupt interface between two stoichiometric slabs in vacuum, at 0 K, with the film strained to the substrate. Indices are on the axes of each space group's standard setting. Each crystal was relaxed beforehand in r²SCAN+rVV10 in VASP. The learned potential PET-MAD ranked its faces and endings, and with D3 chose the arrangement, and but for magnetic metals and some other magnets set the film's thinning and inner displacements and each slab's far face, which DFT holds as they are. r²SCAN+rVV10 in our DFT code (PAW, 480 eV, dipole correction) relaxed up to 6 Å on each side of the interface, and the same atoms of each slab alone, for up to three pairs of endings. The values are those of the pair with the highest work of separation less the cost of its two cuts, which is the potential's less what the bare slabs gain in DFT. Band edges are those of the unstrained bulk crystals in HSE06, plus any spin–orbit shift from r²SCAN in VASP, lined up by the atoms' potentials in each slab's middle, and followed to the interface along any field there.", "check_against_measurements": {"summary": "The valence offsets were compared with published measurements on 103 pairs, whatever face was measured, and the conduction offsets on 40, many of them derived from measured gaps. They were 0.91 and 0.93 eV off (root mean square). Half of the valence offsets were within 0.38 eV, but 19 missed by over 1 eV, and the worst by 3.9 eV. Sorted afterwards, those with a face that is said to be made neutral by a partly filled plane, or with a warning of a field, did no better than predicting no change, and those with a gap of over 6 eV were about 1.2 eV off. The work and the dipole are unchecked. About a fifth of the library was added after this comparison: most of its magnets, ordered alloys and semimetals, every crystal of over 24 atoms, and those with Pr, Nd or a noble gas.", "properties": {"valence offset": {"bar": "missed, with a mean error in a change of 0.92 eV, against a bar of 0.35 and 1.76 for predicting no change", "least_change_taken_as_resolved": "0.95 eV"}, "conduction offset": {"bar": "missed, with a mean error in a change of 0.70 eV, against a bar of 0.35 and 1.42 for predicting no change", "least_change_taken_as_resolved": "0.95 eV"}}}, "warnings": ["Under this face, AlGaAs₂'s ordered cell has planes with unlike shares of Ga and Al, where a random alloy's are alike. So its bare levels and the values belong to this ordering and ending, and needn't be the alloy's.", "AlGaAs₂ is a small ordered cell, which stands for a crystal whose mixed atoms are usually disordered. Its gap and band edges may differ from a random one's by a few tenths of an eV.", "Nothing tests how far the two crystals would react in time, or whether this interface could be grown. Other faces, endings or oxygen contents can give very different values."], "caution": "Some of these results are doubtful; see the notes after them.", "substrate": {"formula": "AlGaAs2", "space_group": "P-4m2", "lattice_lengths_A": [3.996, 3.996, 5.672], "face": "(001)", "cells_in_the_ending": 2, "outer_planes_before_relaxing": "Ga, As₂ at 1.4 Å, Al₂ at 2.8 Å", "on_the_relaxed_bare_face": "each element's outermost atom lies at a depth of 0.0 Å for Ga, 0.1 Å for As and 1.6 Å for Al", "hse06_gap_eV": 1.75, "r2scan_rvv10_gap_without_spin_orbit_coupling_eV": 1.46, "spin_orbit_coupling_included": true, "bare_ionisation_energy_eV": 5.21, "bare_electron_affinity_eV": 3.46}, "film": {"formula": "Rb2HgO2", "space_group": "I4/mmm", "lattice_lengths_A": [4.087, 4.087, 14.263], "face": "(001)", "cells_in_the_ending": 1, "outer_planes_before_relaxing": "Rb, O at 0.4 Å, Hg at 2.4 Å", "on_the_relaxed_bare_face": "each element's outermost atom lies at a depth of 0.0 Å for Rb, 0.5 Å for O and 2.5 Å for Hg", "note": "The lattice lengths are the unstrained crystal's, and the bare levels the strained film's.", "hse06_gap_eV": 3.39, "r2scan_rvv10_gap_without_spin_orbit_coupling_eV": 2.46, "spin_orbit_coupling_included": true, "bare_ionisation_energy_eV": 3.42, "bare_electron_affinity_eV": 0.03}, "fit": "2 cells of Rb₂HgO₂(001) on 2 of AlGaAs₂(001), with [110] along [110], in 31.9 Å² and 62 atoms; the film is strained by −2.2% and −2.2% in the plane and +1.4% along its normal", "values": {"valence_offset_eV": -2.64, "conduction_offset_eV": -1.0, "work_of_separation_J_per_m2": 0.64, "shortest_distance_across_A": 1.98, "interface_dipole_eV": -4.43, "alignment": "staggered (type II), with the lower conduction edge in Rb₂HgO₂ and the higher valence edge in AlGaAs₂"}, "standard_errors": {}, "definitions": {"valence_offset_eV": "The film's valence edge less the substrate's.", "conduction_offset_eV": "The film's conduction edge less the substrate's.", "work_of_separation_J_per_m2": "The energy to part the interface into two relaxed slabs, with the film still strained.", "shortest_distance_across_A": "The shortest distance between an atom of the substrate and one of the film.", "interface_dipole_eV": "How far joining raises the film's levels against the substrate's, from where a common vacuum level puts them."}, "search": ["the learned potential PET-MAD, with D3's dispersion, relaxed 32 placings, and has a work of separation of 0.73 J/m² for this one", "AlGaAs₂(001) is made neutral by a partly filled outer plane, and ends, before relaxing and in 2 cells of its face, in Ga, As₂ at 1.4 Å, Al₂ at 2.8 Å", "Rb₂HgO₂ ends, before relaxing and in one cell of its face, in Rb, O at 0.4 Å, Hg at 2.4 Å", "AlGaAs₂'s indices are on its ordered cell's axes, and its (001) is the (100) face of its parent zincblende"], "other_endings": [], "bonding": "shortest distance across 1.98 Å (O–Ga, the film's atom first); contacts within 1.17 times their covalent radii and 0.7 Å of both atoms' shortest: O–Ga 3.1 per nm² at 1.98 Å, Rb–As 12.5 per nm² at 3.39–3.41 Å", "structure": {"cell_A": [[3.996, 3.996, 0.0], [-3.996, 3.996, 0.0], [0.0, 0.0, 56.0]], "symbols": "Ga As As Al Al As As Ga Ga As As Al Al As As Ga Ga As As Al Al As As Ga Ga As As Al Al As As Ga Rb O Hg O Rb Rb O Hg O Rb Rb O Hg O Rb Rb O Hg O Rb Rb O Hg O Rb Rb O Hg O Rb", "substrate_atoms": 32, "positions_from_the_learned_potential_A": [[4.0, 4.0, 6.92], [0.0, 5.71, 6.98], [-0.0, 2.28, 6.97], [-2.0, 5.99, 8.47], [2.0, 5.99, 8.47], [2.0, 3.99, 9.91], [-2.0, 3.99, 9.91], [0.0, 0.0, 11.32], [0.0, 4.0, 11.32], [0.0, 5.99, 12.74], [0.0, 2.0, 12.74], [2.0, 2.0, 14.15], [-2.0, 2.0, 14.15], [2.0, 4.0, 15.57], [-2.0, 4.0, 15.57], [0.0, 0.0, 16.99], [0.0, 4.0, 16.99], [0.0, 5.99, 18.41], [0.0, 2.0, 18.41], [2.0, 2.0, 19.83], [-2.0, 2.0, 19.83], [2.0, 4.0, 21.24], [-2.0, 4.0, 21.24], [3.99, 4.0, 22.68], [0.0, 4.0, 22.67], [-0.0, 5.99, 24.08], [-0.0, 2.0, 24.08], [-2.0, 5.99, 25.51], [-2.0, 2.01, 25.51], [2.24, 4.0, 26.93], [-2.24, 4.0, 26.96], [0.01, 4.0, 27.74], [-1.96, 5.97, 49.08], [0.04, 3.97, 48.53], [0.04, 3.97, 46.56], [0.03, 3.97, 44.59], [-1.96, 5.96, 44.13], [0.03, 3.97, 41.79], [-1.96, 5.96, 41.33], [-1.96, 5.96, 39.35], [-1.96, 5.96, 37.36], [0.03, 3.97, 36.91], [-1.96, 5.96, 34.56], [0.03, 3.96, 33.65], [0.03, 3.99, 31.7], [0.03, 4.0, 29.65], [-1.94, 6.02, 29.7], [-1.96, 1.97, 49.08], [-3.95, 3.97, 48.53], [-3.96, 3.97, 46.56], [-3.96, 3.97, 44.59], [-1.96, 1.97, 44.13], [-3.96, 3.97, 41.79], [-1.96, 1.97, 41.33], [-1.96, 1.97, 39.35], [-1.96, 1.97, 37.36], [-3.96, 3.97, 36.91], [-1.96, 1.97, 34.56], [0.03, 7.96, 34.3], [-3.94, 3.98, 32.33], [-3.91, 4.0, 30.38], [-1.93, 1.97, 29.7]], "relaxed_positions_A": [[4.0, 4.0, 6.92], [0.0, 5.71, 6.98], [-0.0, 2.28, 6.97], [-2.0, 5.99, 8.47], [2.0, 5.99, 8.47], [2.0, 3.99, 9.91], [-2.0, 3.99, 9.91], [0.0, 0.0, 11.32], [0.0, 4.0, 11.32], [0.0, 5.99, 12.74], [0.0, 2.0, 12.74], [2.0, 2.0, 14.15], [-2.0, 2.0, 14.15], [2.0, 4.0, 15.57], [-2.0, 4.0, 15.57], [0.0, 0.0, 16.99], [0.0, 4.0, 16.99], [0.0, 5.99, 18.41], [0.0, 2.0, 18.41], [2.0, 2.0, 19.83], [-2.0, 2.0, 19.83], [2.0, 4.0, 21.24], [-2.0, 4.0, 21.24], [4.0, 4.0, 22.66], [0.0, 4.0, 22.66], [0.0, 6.0, 24.07], [0.0, 2.0, 24.07], [-2.0, 5.99, 25.48], [-2.0, 2.0, 25.48], [2.24, 3.99, 26.94], [-2.23, 4.0, 26.96], [0.01, 3.99, 27.72], [-1.96, 5.98, 49.07], [0.04, 3.98, 48.52], [0.03, 3.98, 46.55], [0.03, 3.98, 44.58], [-1.97, 5.98, 44.13], [0.03, 3.98, 41.78], [-1.97, 5.98, 41.33], [-1.97, 5.98, 39.34], [-1.97, 5.98, 37.36], [0.03, 3.98, 36.9], [-1.97, 5.98, 34.55], [0.02, 3.98, 33.7], [0.02, 3.99, 31.73], [0.03, 3.99, 29.7], [-1.95, 6.01, 29.7], [-1.96, 1.98, 49.07], [-3.96, 3.98, 48.52], [-3.97, 3.98, 46.55], [-3.97, 3.98, 44.58], [-1.97, 1.98, 44.13], [-3.97, 3.98, 41.78], [-1.97, 1.98, 41.33], [-1.97, 1.98, 39.34], [-1.97, 1.98, 37.36], [-3.97, 3.98, 36.9], [-1.97, 1.98, 34.55], [0.02, 7.97, 34.33], [-3.95, 3.98, 32.36], [-3.93, 4.0, 30.43], [-1.95, 1.97, 29.69]], "largest_force_eV_per_A": 0.013}, "notes_on_the_results": {"known_limit": "Our DFT code often warns that a k-mesh, which is shifted off Γ, lacks the crystal's symmetry. For 107 bulk crystals with that warning, the HSE06 gaps were within 0.1 eV of VASP's. Its effect on the slabs is untested. ", "warnings": ["AlGaAs₂'s bare levels, and so the dipole, are those of its partly filled plane, and may be far from a real surface's. So may the line-up, where the crystals hardly bond.", "Alone, the slab of AlGaAs₂ has rearranged, moving an atom of Ga by 1.2 Å. Its bare levels are that slab's, and the work is measured against it."]}, "run_times": ["structure search with the learned potential PET-MAD and D3 (62 atoms): 102 s on 16 vCPUs (Intel Xeon).", "r²SCAN+rVV10 potentials and edges of a bulk crystal in our DFT code, 2 runs (4 to 5 atoms): 5 to 7 s each on 16 vCPUs (AMD EPYC, Intel Xeon).", "HSE06 band edges of a bulk crystal in our DFT code, 2 runs (4 to 5 atoms): 8 to 9 s each on 16 vCPUs (AMD EPYC).", "r²SCAN+rVV10 relaxation of a slab in our DFT code (62 atoms): 401 s on 16 vCPUs (AMD EPYC).", "r²SCAN+rVV10 single point of a slab in our DFT code, 3 runs (30 to 62 atoms): 18 to 45 s each on 16 vCPUs (AMD EPYC).", "r²SCAN+rVV10 relaxation of a slab in our DFT code, 2 runs (30 to 32 atoms): 40 to 42 s each on 16 vCPUs (AMD EPYC)."]}